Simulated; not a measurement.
{"material": "amorphous Si₆₆Al₂₇Ti₇ oxide", "family": "silicate, aluminate and oxynitride glasses", "design": {"Al": 27, "Mg": 0, "Sr": 0, "La": 0, "Y": 0, "Sc": 0, "Ta": 0, "Ti": 7, "nitrogen": 0}, "nominal_atomic_percent": {"Si": 23.04, "Al": 9.42, "Ti": 2.44, "O": 65.1}, "method": "One small cell of this glass, which a learned potential quenched from the melt. r²SCAN in the DFT code relaxed the atoms without spin, in a cell whose volume the potential had set, and HSE06 was run on the result. A gap lies between a cell's highest filled and lowest empty levels at Γ, so tail and defect states count. The formation energy is from the elements' crystals and O₂ and N₂ molecules, with no correction. The quench is many orders of magnitude faster than any real melt's, and the glass has no hydrogen or pores, so a deposited film may be denser or lighter. This composition may crystallise or unmix when it is really melted.", "check_against_measurements": "None of these values has been checked against measurements.", "atoms_in_the_cell": {"Al": 8, "O": 54, "Si": 19, "Ti": 2}, "shows_crystalline_order": false, "formation_energy_ev_per_atom": -2.943, "r2scan_gap_ev": 3.77, "hse06_gap_ev": 5.132, "relaxation": {"converged": true, "steps": 9, "energy_change_ev": -0.146, "largest_force_left_ev_per_angstrom": 0.053}, "structure_from_the_learned_potential": {"cubic_cell_side_angstrom": 10.635, "positions_angstrom": {"Al": [[4.381, 6.723, 1.059], [9.612, 8.163, 2.438], [10.076, 6.656, 4.503], [7.697, 7.655, 5.139], [5.655, 8.297, 6.786], [3.134, 7.73, 8.71], [3.408, 9.576, 0.095], [4.256, 5.453, 7.763]], "O": [[1.753, 9.64, 0.417], [8.194, 7.67, 1.511], [8.344, 6.008, 4.965], [9.874, 8.721, 7.209], [2.383, 2.538, 2.873], [8.585, 2.315, 1.757], [7.427, 7.945, 6.895], [8.394, 5.378, 0.153], [1.016, 8.969, 5.365], [8.005, 9.499, 8.888], [0.779, 1.356, 1.076], [4.521, 7.235, 7.586], [7.657, 0.954, 10.327], [6.803, 2.024, 6.881], [3.468, 8.459, 4.559], [10.576, 5.003, 8.79], [5.559, 9.748, 3.55], [5.482, 4.909, 8.829], [2.952, 5.871, 1.606], [3.769, 7.812, 10.42], [2.695, 5.81, 8.584], [7.941, 3.597, 8.887], [9.028, 8.214, 4.18], [0.005, 6.719, 2.863], [6.667, 3.91, 4.789], [2.911, 10.261, 6.454], [4.056, 4.171, 6.659], [0.283, 6.618, 5.992], [0.469, 3.954, 1.995], [10.54, 1.847, 3.451], [6.039, 6.121, 0.489], [10.244, 9.663, 1.936], [1.696, 8.094, 7.835], [4.952, 7.429, 2.527], [3.597, 9.786, 8.953], [1.748, 4.32, 10.462], [8.819, 6.96, 8.897], [8.769, 3.229, 6.343], [6.355, 3.104, 0.512], [9.043, 1.259, 8.187], [10.116, 10.471, 10.079], [7.183, 5.472, 2.653], [7.979, 1.644, 4.34], [6.509, 0.907, 1.996], [5.915, 7.749, 5.035], [1.913, 3.392, 7.876], [0.115, 6.539, 0.212], [4.555, 1.447, 3.582], [5.375, 9.951, 7.086], [3.901, 1.612, 7.748], [4.275, 10.432, 1.316], [2.322, 0.168, 3.984], [9.031, 3.935, 3.701], [2.746, 2.302, 5.479]], "Si": [[3.176, 2.862, 6.945], [0.418, 10.413, 0.778], [4.908, 8.315, 3.819], [3.017, 1.653, 4.042], [5.145, 0.318, 2.55], [0.903, 2.419, 2.269], [7.472, 6.283, 1.278], [8.186, 2.538, 7.714], [3.999, 10.625, 7.594], [9.032, 2.349, 3.31], [9.696, 5.944, 9.801], [7.442, 2.649, 5.51], [1.557, 4.615, 8.904], [7.743, 4.829, 4.0], [8.736, 0.226, 9.399], [8.586, 8.284, 8.034], [0.626, 8.05, 6.666], [7.266, 1.834, 0.964], [2.437, 9.626, 5.069]], "Ti": [[1.264, 5.424, 1.259], [6.711, 4.425, 9.956]]}}, "structure_relaxed_by_dft": {"cubic_cell_side_angstrom": 10.635, "positions_angstrom": {"Al": [[4.351, 6.699, 1.08], [9.636, 8.17, 2.43], [10.092, 6.665, 4.488], [7.718, 7.649, 5.126], [5.645, 8.275, 6.788], [3.119, 7.727, 8.72], [3.395, 9.571, 0.096], [4.221, 5.413, 7.839]], "O": [[1.718, 9.581, 0.334], [8.204, 7.71, 1.501], [8.36, 5.996, 4.949], [9.902, 8.772, 7.165], [2.408, 2.546, 2.911], [8.619, 2.244, 1.745], [7.447, 7.963, 6.889], [8.386, 5.412, 0.108], [1.039, 8.914, 5.305], [8.019, 9.578, 8.828], [0.886, 1.322, 1.093], [4.564, 7.181, 7.635], [7.602, 0.996, 10.287], [6.786, 2.023, 6.822], [3.531, 8.489, 4.666], [10.541, 5.04, 8.733], [5.595, 9.724, 3.536], [5.209, 4.769, 9.098], [2.932, 5.825, 1.588], [3.75, 7.794, 10.436], [2.637, 5.825, 8.555], [7.774, 3.643, 8.832], [9.043, 8.217, 4.182], [10.63, 6.7, 2.848], [6.687, 3.906, 4.74], [2.839, 10.295, 6.498], [4.137, 4.138, 6.714], [0.25, 6.612, 6.003], [0.476, 3.911, 1.987], [10.565, 1.816, 3.447], [6.045, 6.159, 0.51], [10.28, 9.672, 1.947], [1.708, 8.091, 7.798], [4.884, 7.408, 2.563], [3.611, 9.754, 8.951], [1.686, 4.312, 10.427], [8.865, 7.056, 8.91], [8.749, 3.258, 6.343], [6.377, 3.129, 0.582], [9.03, 1.347, 8.199], [10.082, 10.533, 10.112], [7.252, 5.492, 2.623], [8.004, 1.647, 4.328], [6.504, 0.873, 1.973], [5.938, 7.726, 5.033], [1.922, 3.396, 7.866], [0.143, 6.541, 0.191], [4.589, 1.434, 3.588], [5.326, 9.926, 7.041], [3.914, 1.598, 7.791], [4.227, 10.401, 1.354], [2.377, 0.158, 3.985], [9.062, 3.922, 3.675], [2.814, 2.29, 5.506]], "Si": [[3.209, 2.851, 6.975], [0.439, 10.415, 0.768], [4.909, 8.313, 3.839], [3.057, 1.644, 4.057], [5.146, 0.299, 2.554], [0.939, 2.397, 2.284], [7.5, 6.325, 1.255], [8.127, 2.575, 7.692], [3.971, 10.617, 7.6], [9.067, 2.334, 3.296], [9.707, 5.983, 9.78], [7.454, 2.655, 5.478], [1.513, 4.617, 8.873], [7.778, 4.824, 3.971], [8.731, 0.294, 9.391], [8.623, 8.352, 8.007], [0.638, 8.05, 6.637], [7.266, 1.825, 0.974], [2.447, 9.636, 5.095]], "Ti": [[1.245, 5.396, 1.257], [6.634, 4.439, 10.012]]}}, "run_times": ["a learned potential's quench at 7 K/ps in LAMMPS, 4 melts to a run, 4 runs (401 atoms): 2,918 to 3,211 s each on 4 vCPUs (AMD EPYC).", "a learned potential's quench of 6 small cells in LAMMPS (80 atoms): 189 s on 4 vCPUs (AMD EPYC).", "r²SCAN relaxation, 6 runs (78 to 83 atoms): 26 to 82 s each on 16 vCPUs (Intel Xeon).", "r²SCAN single point, 6 runs (78 to 83 atoms): 10 to 16 s each on 16 vCPUs (Intel Xeon).", "HSE06 single point, 6 runs (78 to 83 atoms): 24 to 34 s each on 16 vCPUs (Intel Xeon)."]}